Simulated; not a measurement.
{"material": "P-6m2 MoC(10-10) on P4₁2₁2 TeO₂(101)", "family": "metals on semiconductors and insulators", "design": {"substrate": "TeO2", "film": "MoC", "fit": 1}, "method": "One abrupt interface between two stoichiometric slabs in vacuum, at 0 K, with the film strained to the substrate. Indices are on the axes of each space group's standard setting. Each crystal was relaxed beforehand in r²SCAN+rVV10 in VASP. The learned potential PET-MAD ranked its faces and endings, and with D3 chose the arrangement, and but for magnetic metals and some other magnets set the film's thinning and inner displacements and each slab's far face, which DFT holds as they are. r²SCAN+rVV10 in our DFT code (PAW, 480 eV, dipole correction) relaxed up to 6 Å on each side of the interface, and the same atoms of each slab alone, for up to three pairs of endings. The values are those of the pair with the highest work of separation less the cost of its two cuts, which is the potential's less what the bare slabs gain in DFT. Band edges are those of the unstrained bulk crystals in HSE06, plus any spin–orbit shift from r²SCAN in VASP, lined up by the atoms' potentials in each slab's middle, and followed to the interface along any field there.", "check_against_measurements": {"summary": "The barriers were compared with published measurements on 249 pairs, whatever face was measured and with a pair's two barriers related by its measured gap, and were 0.45 eV off for electrons and 0.53 for holes (root mean square), with the largest misses on wide gaps. Their differences between two substrates under one metal beat predicting none, though for electrons only narrowly without the gaps of over 5 eV, but those between two metals on one substrate didn't: they were 0.44 eV off against 0.38, though 70% of those measured at 0.2 eV or more had the right sign. The works were compared with those of 62 pairs, mostly from liquid drops on ceramics or glass and then raised by 28% (the median by which the solid metals' calculated surface energies exceed their liquids' measured surface tensions), and were 0.76 J/m² too high on average, most of all on nitrides, SiC and diamond, and their differences were worse than predicting none (1.04 against 0.54 J/m²). The dipole is unchecked. Where two metals' barriers were calculated to differ by 0.65 eV or more, the measured difference was typically a third of that, so a ranking of metals is the calculation's, and may not hold in real contacts. The 25 electron barriers that were calculated at 0.6 eV or less, with 1.5 eV or more for holes, were 0.5 eV too low on average. About a fifth of the library was added after this comparison: most of its magnets, ordered alloys and semimetals, every crystal of over 24 atoms, and those with Pr, Nd or a noble gas. Eleven electron barriers with those metals, seven of them Cr's, were then 0.77 eV off, or 0.43 without Cr on BN, which was 2.2 eV too low. Three more were stopped unfinished.", "properties": {"electron barrier": {"bar": "missed, with an error in a change of substrate of 0.63 eV, against a bar of 0.40 and 1.31 for predicting no change", "least_change_taken_as_resolved": "0.65 eV"}, "hole barrier": {"bar": "missed, with an error in a change of substrate of 0.80 eV, against a bar of 0.40 and 1.71 for predicting no change", "least_change_taken_as_resolved": "0.8 eV"}}, "failed": {"a barrier's change between two metals on one substrate": "an error of 0.44 eV, against a bar of 0.40 and 0.38 for predicting no change", "work of separation": "an error in a change of 1.04 J/m², against a bar of 0.45 and 0.54 for predicting no change"}}, "known_limit": "Against measurements of liquid metals on crystals with a gap, this method's works of separation did worse than predicting no change. They are those of ideal, clean faces, and can be many times the measured ones, above all on diamond, SiC and nitrides.", "warnings": ["Nothing tests how far the two crystals would react in time, or whether this interface could be grown. Other faces, endings or oxygen contents can give very different values."], "caution": "Some of these results are doubtful; see the notes after them.", "substrate": {"formula": "TeO2", "space_group": "P4_12_12", "lattice_lengths_A": [4.776, 4.776, 7.6], "face": "(101)", "cells_in_the_ending": 1, "outer_planes_before_relaxing": "TeO₂, TeO at 0.9 Å, O at 1.2 Å, TeO at 1.7 Å", "on_the_relaxed_bare_face": "each element's outermost atom lies at a depth of 0.0 Å for O and 0.1 Å for Te", "hse06_gap_eV": 4.13, "r2scan_rvv10_gap_without_spin_orbit_coupling_eV": 3.46, "spin_orbit_coupling_included": true, "bare_ionisation_energy_eV": 7.07, "bare_electron_affinity_eV": 2.94}, "film": {"formula": "MoC", "space_group": "P-6m2", "lattice_lengths_A": [2.909, 2.909, 2.82], "face": "(10-10)", "cells_in_the_ending": 1, "outer_planes_before_relaxing": "C, Mo at 0.8 Å, C at 2.5 Å", "on_the_relaxed_bare_face": "each element's outermost atom lies at a depth of 0.0 Å for C and 0.5 Å for Mo", "note": "The lattice lengths are the unstrained crystal's, and the bare levels the strained film's.", "bare_work_function_eV": 5.31}, "fit": "10 cells of MoC(10-10) on 2 of TeO₂(101), with [1-21-9] along [10-1], in 85.7 Å² and 220 atoms; the film is strained by +4.4% and +0.1% in the plane and −1.3% along its normal", "values": {"electron_barrier_eV": 1.97, "hole_barrier_eV": 2.15, "work_of_separation_J_per_m2": 0.64, "shortest_distance_across_A": 1.29, "interface_dipole_eV": 0.39}, "standard_errors": {}, "definitions": {"electron_barrier_eV": "The substrate's conduction edge less the Fermi level.", "hole_barrier_eV": "The Fermi level less the substrate's valence edge.", "work_of_separation_J_per_m2": "The energy to part the interface into two relaxed slabs, with the film still strained.", "shortest_distance_across_A": "The shortest distance between an atom of the substrate and one of the film.", "interface_dipole_eV": "How far joining raises the film's levels against the substrate's, from where a common vacuum level puts them."}, "search": ["the learned potential PET-MAD, with D3's dispersion, relaxed 32 placings, and has a work of separation of 0.57 J/m² for this one", "TeO₂ ends, before relaxing and in one cell of its face, in TeO₂, TeO at 0.9 Å, O at 1.2 Å, TeO at 1.7 Å", "MoC ends, before relaxing and in one cell of its face, in C, Mo at 0.8 Å, C at 2.5 Å"], "other_endings": [], "bonding": "shortest distance across 1.29 Å (C–O, the film's atom first); contacts within 1.17 times their covalent radii and 0.7 Å of both atoms' shortest: C–O 1.2 per nm² at 1.29 Å, C–Te 1.2 per nm² at 2.16 Å, Mo–Te 1.2 per nm² at 3.25 Å", "structure": {"cell_A": [[0.0, 8.976, 0.0], [-9.552, 0.0, 0.0], [0.0, 0.0, 44.8]], "symbols": "Te O O O Te O O Te O O O Te Te O O O Te O O Te O O O Te Te O O O Te O O Te O O O Te Te O O O Te O O Te O O O Te Te O O O Te O O Te O O O Te Te O O O Te O O Te O O O Te Te O O O Te O O Te O O O Te Te O O O Te O O Te O O O Te Te O O O Te O O Te O O O Te Te O O O Te O O Te O O O Te Mo C Mo C Mo C Mo C Mo C Mo C Mo C Mo C Mo C Mo C Mo C Mo C Mo C Mo C Mo C Mo C Mo C Mo C Mo C Mo C Mo C Mo C Mo C Mo C Mo C Mo C Mo C Mo C Mo C Mo C Mo C Mo C Mo C Mo C Mo C Mo C Mo C Mo C Mo C Mo C Mo C Mo C Mo C Mo C Mo C Mo C Mo C Mo C Mo C Mo C", "substrate_atoms": 120, "positions_from_the_learned_potential_A": [[-0.04, 7.47, 6.62], [-4.05, 5.41, 6.76], [-0.91, 0.23, 6.52], [-0.75, 2.97, 7.02], [-2.1, 1.7, 7.35], [-1.4, 6.71, 7.7], [-3.74, 8.15, 8.1], [-4.61, 4.39, 8.24], [-3.21, 3.12, 8.5], [-3.16, 5.57, 9.39], [-1.66, 1.05, 9.08], [-2.5, 7.32, 9.38], [-0.09, 1.4, 10.53], [-4.12, 7.74, 10.69], [-0.65, 3.18, 10.74], [-1.15, 5.8, 11.25], [-2.28, 4.29, 11.55], [-1.23, 0.51, 11.75], [-3.62, 1.86, 12.17], [-4.67, 7.05, 12.38], [-3.54, 5.57, 12.66], [-3.04, 8.14, 13.19], [-1.73, 3.69, 13.25], [-2.5, 0.96, 13.39], [-0.11, 3.95, 14.58], [-4.12, 1.22, 14.72], [-0.66, 5.74, 14.78], [-1.16, 8.32, 15.31], [-2.28, 6.83, 15.59], [-1.23, 3.05, 15.8], [-3.62, 4.4, 16.22], [-4.67, 0.62, 16.42], [-3.54, 8.11, 16.71], [-3.04, 1.71, 17.23], [-1.73, 6.23, 17.29], [-2.5, 3.5, 17.43], [-0.11, 6.49, 18.63], [-4.12, 3.76, 18.76], [-0.66, 8.29, 18.83], [-1.16, 1.88, 19.35], [-2.28, 0.4, 19.64], [-1.23, 5.59, 19.84], [-3.62, 6.94, 20.26], [-4.68, 3.15, 20.48], [-3.53, 1.68, 20.79], [-3.07, 4.29, 21.34], [-1.78, 8.67, 21.31], [-2.46, 6.07, 21.48], [-0.18, 0.01, 22.69], [-4.05, 6.43, 23.02], [-0.87, 1.8, 22.79], [-0.98, 4.36, 23.57], [-2.28, 3.02, 23.75], [-1.27, 8.03, 23.85], [-3.87, 0.6, 24.49], [-4.76, 5.59, 24.55], [-3.39, 4.41, 24.98], [-3.13, 7.12, 26.42], [-1.82, 2.23, 25.45], [-2.4, 0.28, 25.72], [-4.82, 7.47, 6.62], [-8.83, 5.41, 6.76], [-5.68, 0.23, 6.52], [-5.52, 2.97, 7.02], [-6.88, 1.7, 7.35], [-6.18, 6.71, 7.7], [-8.52, 8.15, 8.1], [-9.38, 4.39, 8.24], [-7.99, 3.12, 8.5], [-7.93, 5.57, 9.39], [-6.44, 1.05, 9.08], [-7.28, 7.32, 9.38], [-4.87, 1.4, 10.53], [-8.89, 7.74, 10.69], [-5.42, 3.18, 10.74], [-5.92, 5.8, 11.25], [-7.05, 4.29, 11.55], [-6.01, 0.51, 11.75], [-8.4, 1.86, 12.17], [-9.44, 7.05, 12.38], [-8.32, 5.57, 12.66], [-7.82, 8.14, 13.19], [-6.51, 3.69, 13.25], [-7.27, 0.96, 13.39], [-4.88, 3.95, 14.58], [-8.9, 1.22, 14.72], [-5.43, 5.74, 14.78], [-5.93, 8.32, 15.31], [-7.05, 6.83, 15.59], [-6.01, 3.05, 15.8], [-8.4, 4.4, 16.22], [-9.44, 0.62, 16.42], [-8.32, 8.11, 16.71], [-7.82, 1.71, 17.23], [-6.51, 6.23, 17.29], [-7.27, 3.5, 17.43], [-4.88, 6.49, 18.63], [-8.9, 3.76, 18.76], [-5.43, 8.29, 18.83], [-5.93, 1.88, 19.35], [-7.05, 0.4, 19.64], [-6.01, 5.59, 19.84], [-8.4, 6.94, 20.26], [-9.43, 3.16, 20.48], [-8.29, 1.68, 20.78], [-7.79, 4.26, 21.28], [-6.45, 8.72, 21.31], [-7.25, 6.06, 21.48], [-4.84, 0.15, 22.7], [-8.8, 6.29, 22.91], [-5.51, 1.91, 22.69], [-5.78, 4.35, 23.43], [-7.13, 2.93, 23.75], [-6.13, 8.27, 23.85], [-8.59, 0.65, 24.33], [-9.23, 5.78, 24.69], [-8.02, 4.33, 24.96], [-7.79, 7.02, 25.4], [-6.46, 2.06, 25.25], [-7.2, 8.9, 25.41], [-8.19, 0.6, 38.28], [-9.14, 7.78, 37.64], [-0.07, 0.15, 35.91], [-1.02, 7.33, 35.08], [-8.19, 0.6, 33.42], [-9.15, 7.78, 32.59], [-0.07, 0.15, 30.94], [-1.04, 7.31, 30.14], [-1.44, 8.7, 28.49], [-9.14, 7.78, 27.93], [-5.33, 1.5, 38.28], [-6.28, 8.68, 37.64], [-6.76, 1.05, 35.91], [-7.71, 8.23, 35.08], [-5.32, 1.5, 33.42], [-6.28, 8.68, 32.59], [-6.75, 1.05, 30.94], [-7.68, 8.22, 30.14], [-8.2, 0.59, 28.47], [-6.26, 8.67, 27.73], [-2.46, 2.4, 38.28], [-3.41, 0.6, 37.64], [-3.89, 1.95, 35.91], [-4.84, 0.15, 35.08], [-2.46, 2.4, 33.42], [-3.41, 0.6, 32.59], [-3.9, 1.94, 30.93], [-4.84, 0.15, 30.09], [-5.35, 1.52, 28.42], [-3.35, 0.62, 27.63], [-7.24, 6.88, 38.28], [-8.19, 5.09, 37.64], [-8.67, 6.44, 35.91], [-0.07, 4.64, 35.08], [-7.23, 6.89, 33.42], [-8.19, 5.09, 32.59], [-8.67, 6.44, 30.94], [-0.07, 4.63, 30.16], [-0.51, 5.95, 28.42], [-8.2, 5.09, 27.94], [-4.37, 7.78, 38.28], [-5.32, 5.98, 37.64], [-5.8, 7.34, 35.91], [-6.76, 5.54, 35.08], [-4.37, 7.78, 33.42], [-5.32, 5.98, 32.59], [-5.79, 7.33, 30.93], [-6.76, 5.54, 30.16], [-7.22, 6.88, 28.44], [-5.32, 5.97, 27.93], [-1.5, 8.68, 38.28], [-2.46, 6.88, 37.64], [-2.94, 8.23, 35.91], [-3.89, 6.43, 35.08], [-1.5, 8.68, 33.42], [-2.46, 6.88, 32.59], [-2.94, 8.23, 30.93], [-3.88, 6.44, 30.12], [-4.37, 7.78, 28.4], [-2.55, 6.94, 27.6], [-9.15, 3.29, 38.28], [-0.55, 1.5, 37.64], [-1.03, 2.85, 35.91], [-1.98, 1.05, 35.08], [-9.14, 3.29, 33.42], [-0.55, 1.5, 32.59], [-1.03, 2.84, 30.94], [-2.01, 1.05, 30.15], [-2.43, 2.42, 28.45], [-0.54, 1.48, 27.97], [-6.28, 4.19, 38.28], [-7.23, 2.39, 37.64], [-7.71, 3.74, 35.91], [-8.67, 1.95, 35.08], [-6.28, 4.19, 33.42], [-7.24, 2.39, 32.59], [-7.71, 3.74, 30.95], [-8.67, 1.95, 30.18], [-9.13, 3.27, 28.45], [-7.24, 2.37, 27.96], [-3.41, 5.09, 38.28], [-4.37, 3.29, 37.64], [-4.85, 4.64, 35.91], [-5.8, 2.84, 35.08], [-3.41, 5.09, 33.42], [-4.37, 3.29, 32.59], [-4.85, 4.64, 30.93], [-5.8, 2.83, 30.16], [-6.29, 4.21, 28.45], [-4.37, 3.27, 27.94], [-0.55, 5.99, 38.28], [-1.5, 4.19, 37.64], [-1.98, 5.54, 35.91], [-2.93, 3.74, 35.08], [-0.55, 5.99, 33.42], [-1.5, 4.19, 32.59], [-1.98, 5.54, 30.94], [-2.94, 3.74, 30.16], [-3.43, 5.03, 28.45], [-1.51, 4.21, 27.93]], "relaxed_positions_A": [[-0.04, 7.47, 6.62], [-4.05, 5.41, 6.76], [-0.91, 0.23, 6.52], [-0.75, 2.97, 7.02], [-2.1, 1.7, 7.35], [-1.4, 6.71, 7.7], [-3.74, 8.15, 8.1], [-4.61, 4.39, 8.24], [-3.21, 3.12, 8.5], [-3.16, 5.57, 9.39], [-1.66, 1.05, 9.08], [-2.5, 7.32, 9.38], [-0.09, 1.4, 10.53], [-4.12, 7.74, 10.69], [-0.65, 3.18, 10.74], [-1.15, 5.8, 11.25], [-2.28, 4.29, 11.55], [-1.23, 0.51, 11.75], [-3.62, 1.86, 12.17], [-4.67, 7.05, 12.38], [-3.54, 5.57, 12.66], [-3.04, 8.14, 13.19], [-1.73, 3.69, 13.25], [-2.5, 0.96, 13.39], [-0.11, 3.95, 14.58], [-4.12, 1.22, 14.72], [-0.66, 5.74, 14.78], [-1.16, 8.32, 15.31], [-2.28, 6.83, 15.59], [-1.23, 3.05, 15.8], [-3.62, 4.4, 16.22], [-4.67, 0.62, 16.42], [-3.54, 8.11, 16.71], [-3.04, 1.71, 17.23], [-1.73, 6.23, 17.29], [-2.5, 3.5, 17.43], [-0.11, 6.49, 18.63], [-4.12, 3.76, 18.76], [-0.66, 8.29, 18.83], [-1.16, 1.88, 19.35], [-2.28, 0.4, 19.64], [-1.23, 5.59, 19.84], [-3.62, 6.94, 20.26], [-4.69, 3.15, 20.47], [-3.54, 1.67, 20.77], [-3.07, 4.29, 21.34], [-1.78, 8.67, 21.31], [-2.47, 6.06, 21.47], [-0.19, 0.0, 22.66], [-4.06, 6.42, 23.02], [-0.87, 1.79, 22.8], [-1.01, 4.34, 23.54], [-2.3, 3.0, 23.7], [-1.24, 8.03, 23.86], [-3.79, 0.7, 24.42], [-4.76, 5.57, 24.53], [-3.43, 4.35, 24.94], [-2.96, 6.92, 26.48], [-1.83, 2.25, 25.43], [-2.39, 0.36, 25.72], [-4.82, 7.47, 6.62], [-8.83, 5.41, 6.76], [-5.68, 0.23, 6.52], [-5.52, 2.97, 7.02], [-6.88, 1.7, 7.35], [-6.18, 6.71, 7.7], [-8.52, 8.15, 8.1], [-9.38, 4.39, 8.24], [-7.99, 3.12, 8.5], [-7.93, 5.57, 9.39], [-6.44, 1.05, 9.08], [-7.28, 7.32, 9.38], [-4.87, 1.4, 10.53], [-8.89, 7.74, 10.69], [-5.42, 3.18, 10.74], [-5.92, 5.8, 11.25], [-7.05, 4.29, 11.55], [-6.01, 0.51, 11.75], [-8.4, 1.86, 12.17], [-9.44, 7.05, 12.38], [-8.32, 5.57, 12.66], [-7.82, 8.14, 13.19], [-6.51, 3.69, 13.25], [-7.27, 0.96, 13.39], [-4.88, 3.95, 14.58], [-8.9, 1.22, 14.72], [-5.43, 5.74, 14.78], [-5.93, 8.32, 15.31], [-7.05, 6.83, 15.59], [-6.01, 3.05, 15.8], [-8.4, 4.4, 16.22], [-9.44, 0.62, 16.42], [-8.32, 8.11, 16.71], [-7.82, 1.71, 17.23], [-6.51, 6.23, 17.29], [-7.27, 3.5, 17.43], [-4.88, 6.49, 18.63], [-8.9, 3.76, 18.76], [-5.43, 8.29, 18.83], [-5.93, 1.88, 19.35], [-7.05, 0.4, 19.64], [-6.01, 5.59, 19.84], [-8.4, 6.94, 20.26], [-9.42, 3.16, 20.48], [-8.3, 1.68, 20.77], [-7.79, 4.25, 21.26], [-6.46, 8.72, 21.31], [-7.25, 6.05, 21.46], [-4.86, 0.17, 22.72], [-8.84, 6.26, 22.84], [-5.54, 1.92, 22.69], [-5.84, 4.38, 23.44], [-7.16, 2.94, 23.74], [-6.09, 8.32, 23.94], [-8.59, 0.68, 24.27], [-9.28, 5.79, 24.62], [-8.08, 4.34, 24.93], [-7.84, 7.03, 25.32], [-6.49, 2.08, 25.23], [-7.28, 8.91, 25.42], [-8.08, 0.57, 38.34], [-9.04, 7.74, 37.69], [0.04, 0.12, 35.96], [-0.92, 7.3, 35.13], [-8.08, 0.57, 33.47], [-9.04, 7.74, 32.64], [0.04, 0.12, 30.99], [-0.91, 7.29, 30.17], [-1.34, 8.66, 28.52], [-9.04, 7.78, 27.92], [-5.22, 1.46, 38.34], [-6.17, 8.64, 37.69], [-6.65, 1.02, 35.96], [-7.6, 8.19, 35.13], [-5.22, 1.46, 33.47], [-6.17, 8.64, 32.64], [-6.64, 1.01, 30.98], [-7.59, 8.19, 30.17], [-8.09, 0.57, 28.5], [-6.11, 8.63, 27.82], [-2.35, 2.36, 38.34], [-3.31, 0.56, 37.69], [-3.78, 1.92, 35.96], [-4.74, 0.12, 35.13], [-2.35, 2.36, 33.47], [-3.31, 0.56, 32.64], [-3.79, 1.91, 30.98], [-4.74, 0.11, 30.14], [-5.25, 1.49, 28.45], [-3.27, 0.58, 27.67], [-7.13, 6.85, 38.34], [-8.08, 5.05, 37.69], [-8.56, 6.4, 35.96], [0.04, 4.6, 35.13], [-7.13, 6.85, 33.47], [-8.08, 5.05, 32.64], [-8.56, 6.4, 30.98], [0.04, 4.59, 30.2], [-0.4, 5.92, 28.47], [-8.09, 5.06, 28.03], [-4.26, 7.75, 38.34], [-5.22, 5.95, 37.69], [-5.7, 7.3, 35.96], [-6.65, 5.5, 35.13], [-4.26, 7.75, 33.47], [-5.22, 5.95, 32.64], [-5.69, 7.3, 30.98], [-6.64, 5.51, 30.2], [-7.11, 6.85, 28.5], [-5.24, 5.94, 27.98], [-1.4, 8.64, 38.34], [-2.35, 6.85, 37.69], [-2.83, 8.2, 35.96], [-3.78, 6.4, 35.13], [-1.4, 8.65, 33.47], [-2.35, 6.85, 32.64], [-2.83, 8.19, 30.97], [-3.78, 6.4, 30.17], [-4.28, 7.77, 28.47], [-2.4, 6.88, 27.65], [-9.04, 3.26, 38.34], [-0.44, 1.46, 37.69], [-0.92, 2.81, 35.96], [-1.87, 1.01, 35.13], [-9.04, 3.26, 33.47], [-0.44, 1.46, 32.64], [-0.92, 2.81, 30.99], [-1.89, 1.02, 30.18], [-2.33, 2.36, 28.49], [-0.46, 1.45, 27.95], [-6.17, 4.16, 38.34], [-7.13, 2.36, 37.69], [-7.61, 3.71, 35.96], [-8.56, 1.91, 35.13], [-6.17, 4.16, 33.47], [-7.13, 2.36, 32.64], [-7.61, 3.71, 30.99], [-8.57, 1.92, 30.19], [-9.03, 3.24, 28.51], [-7.13, 2.32, 27.94], [-3.31, 5.05, 38.34], [-4.26, 3.26, 37.69], [-4.74, 4.61, 35.96], [-5.69, 2.81, 35.13], [-3.31, 5.06, 33.47], [-4.26, 3.26, 32.64], [-4.74, 4.6, 30.98], [-5.7, 2.81, 30.18], [-6.18, 4.17, 28.51], [-4.24, 3.23, 27.97], [-0.44, 5.95, 38.34], [-1.4, 4.15, 37.69], [-1.87, 5.51, 35.96], [-2.83, 3.71, 35.13], [-0.44, 5.95, 33.47], [-1.4, 4.15, 32.64], [-1.87, 5.51, 30.98], [-2.84, 3.71, 30.19], [-3.31, 5.02, 28.5], [-1.4, 4.2, 27.99]], "largest_force_eV_per_A": 0.114}, "notes_on_the_results": {"warnings": ["The crystals have begun to react or mix, and the values include that. These atoms have lost at least half of their shortest bonds to their own crystal, and are bonded to the other: 1 O of TeO₂ (from Te to C)."]}, "run_times": ["structure search with the learned potential PET-MAD and D3 (220 atoms): 627 s on 16 vCPUs (AMD EPYC).", "r²SCAN+rVV10 potentials and edges of a bulk crystal in our DFT code (12 atoms): 5 s on 16 vCPUs (AMD EPYC).", "HSE06 band edges of a bulk crystal in our DFT code (12 atoms): 10 s on 16 vCPUs (AMD EPYC).", "r²SCAN+rVV10 relaxation of a slab in our DFT code, 3 runs (100 to 220 atoms): 85 to 996 s each on 16 vCPUs (AMD EPYC).", "r²SCAN+rVV10 single point of a slab in our DFT code (220 atoms): 550 s on 60 vCPUs (Intel Xeon).", "r²SCAN+rVV10 single point of a slab in our DFT code, 2 runs (100 to 120 atoms): 75 to 105 s each on 16 vCPUs (AMD EPYC)."]}